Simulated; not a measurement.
{"formula": "La2Au3Si3", "space_group": "Pmmn", "property": "orbital make-up of the electronic states", "method": {"name": "r²SCAN, with Löwdin's projections of the states", "program": "our DFT code", "known_error": "In our tests on 61 crystals, our DFT code and VASP agreed within 0.05 eV on a centre and 1 point on a share nine times in ten, but another choice of orbitals often changes a share by 10 to 60% of itself, and typically moves a centre by 0.1 eV, or by 0.3 for an early metal's d and 0.7 for a metal's p."}, "notes": ["Our DFT code projects the states on free atoms' orbitals, made orthogonal by Löwdin's method, and our own script averages over energy, so counts and shares are approximate.", "A shell's centre is the mean energy of the middle 80% of its filled states, over all its element's atoms, and its marks are the means around their 10% and 90% points. Its count includes its share of the bonds, so a formally empty shell has one too.", "Energies are from the Fermi level, and states are counted down to −12 eV, or −17 for La 5d and Si 3p. A shell may have gaps between its marks, so its centre is a mean and needn't be a level. Weight in a distant band can pull a mark far out, and the centre too.", "Densities of states are of both spins, and are converged to about 5%, except beside narrow peaks and in dips. Those at the Fermi level are averaged over about 0.1 eV, so beside a steep edge they take in its tail.", "The rest of the states lies in shells that aren't named, such as most elements' outer s, or in no orbital, as between the atoms. Most metals' empty p shells aren't projected on, so their neighbours' counts and shares take in part of that weight.", "The d shell of La is wide enough to take in part of the neighbours' states, so its weight in the filled states and at the Fermi level can be too high.", "The f shell of La is empty in the free atom, so its count is mixed in from other states, and its weight in the filled states and at the Fermi level depends much on the projection.", "These states are calculated without spin–orbit coupling, which would split Au 5d."], "values": {"filled_shells": {"La 5d": {"electrons_per_atom": 2.2, "centre_eV": -2.62, "lower_mark_eV": -7.6, "upper_mark_eV": -0.3}, "La 4f": {"electrons_per_atom": 0.2, "centre_eV": -2.07, "lower_mark_eV": -6.0, "upper_mark_eV": -0.2}, "Au 5d": {"electrons_per_atom": 9.5, "centre_eV": -5.39, "lower_mark_eV": -6.7, "upper_mark_eV": -3.6}, "Si 3p": {"electrons_per_atom": 3.1, "centre_eV": -3.29, "lower_mark_eV": -6.8, "upper_mark_eV": -0.7}}, "states_at_the_fermi_level_per_eV_per_atom": 0.39, "mean_states_per_eV_per_atom_in_ranges_from_the_fermi_level": {"−1.5 to 0 eV": 0.51, "−0.3 to 0 eV": 0.44, "0 to 0.3 eV": 0.32, "0 to 1.5 eV": 0.32}, "shares_at_the_fermi_level_percent": {"La 5d": 46, "Si 3p": 24, "Au 5d": 8, "La 4f": 5, "the rest": 18}, "states_at_the_fermi_level_per_eV_per_atom_of_its_element": {"La 5d": 0.72, "La 4f": 0.074, "Au 5d": 0.086, "Si 3p": 0.25}}, "structure": {"origin_choice": 2, "cell": {"a": 4.345, "b": 4.366, "c": 17.716}, "sites": [["La", "2a", 0.25, 0.25, 0.143], ["La", "2b", 0.25, 0.75, 0.6432], ["Au", "2a", 0.25, 0.25, 0.5031], ["Au", "2a", 0.25, 0.25, 0.7814], ["Au", "2b", 0.25, 0.75, -0.0001], ["Si", "2a", 0.25, 0.25, 0.9203], ["Si", "2b", 0.25, 0.75, 0.2867], ["Si", "2b", 0.25, 0.75, 0.4211]], "relaxed_in": "r²SCAN", "starting_structure": "a guess, made by putting other elements into another crystal's structure, and relaxing or resizing it with learned potentials"}, "ground_state": {"method": "r²SCAN", "program": "our DFT code", "energy_above_hull_meV_per_atom": 2, "magnetic_order": "none"}, "notes_on_the_results": {"notes": ["Within 1.5 eV of the Fermi level the density of states, per eV and atom and averaged over about 0.1 eV, is highest (0.72) at −1.45 eV. It stays above half of that from −2.68 to +0.08 eV, which reaches beyond those 1.5 eV. Within 1.5 eV of the Fermi level it is lowest (0.24) at +0.70 eV."]}, "run_times": {"this_property": ["Our DFT code, r²SCAN single point with density of states (16 atoms, 192 k-points, 900-point k-mesh for the density of states): 36 s on 16 vCPUs (AMD EPYC)."]}}